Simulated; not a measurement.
{"material": "P-3m1 Ta₂C(01-11) on P-4m2 Si₃Ge(112) [diamond structure (110)]", "family": "metals on semiconductors and insulators", "design": {"substrate": "Si3Ge", "film": "Ta2C", "fit": 1}, "method": "One abrupt interface between two stoichiometric slabs in vacuum, at 0 K, with the film strained to the substrate. Indices are on the axes of each space group's standard setting. Each crystal was relaxed beforehand in r²SCAN+rVV10 in VASP. The learned potential PET-MAD ranked its faces and endings, and with D3 chose the arrangement, and but for magnetic metals and some other magnets set the film's thinning and inner displacements and each slab's far face, which DFT holds as they are. r²SCAN+rVV10 in our DFT code (PAW, 480 eV, dipole correction) relaxed up to 6 Å on each side of the interface, and the same atoms of each slab alone, for up to three pairs of endings. The values are those of the pair with the highest work of separation less the cost of its two cuts, which is the potential's less what the bare slabs gain in DFT. Band edges are those of the unstrained bulk crystals in HSE06, plus any spin–orbit shift from r²SCAN in VASP, lined up by the atoms' potentials in each slab's middle, and followed to the interface along any field there.", "check_against_measurements": {"summary": "The barriers were compared with published measurements on 249 pairs, whatever face was measured and with a pair's two barriers related by its measured gap, and were 0.45 eV off for electrons and 0.53 for holes (root mean square), with the largest misses on wide gaps. Their differences between two substrates under one metal beat predicting none, though for electrons only narrowly without the gaps of over 5 eV, but those between two metals on one substrate didn't: they were 0.44 eV off against 0.38, though 70% of those measured at 0.2 eV or more had the right sign. The works were compared with those of 62 pairs, mostly from liquid drops on ceramics or glass and then raised by 28% (the median by which the solid metals' calculated surface energies exceed their liquids' measured surface tensions), and were 0.76 J/m² too high on average, most of all on nitrides, SiC and diamond, and their differences were worse than predicting none (1.04 against 0.54 J/m²). The dipole is unchecked. Where two metals' barriers were calculated to differ by 0.65 eV or more, the measured difference was typically a third of that, so a ranking of metals is the calculation's, and may not hold in real contacts. The 25 electron barriers that were calculated at 0.6 eV or less, with 1.5 eV or more for holes, were 0.5 eV too low on average. About a fifth of the library was added after this comparison: most of its magnets, ordered alloys and semimetals, every crystal of over 24 atoms, and those with Pr, Nd or a noble gas. Eleven electron barriers with those metals, seven of them Cr's, were then 0.77 eV off, or 0.43 without Cr on BN, which was 2.2 eV too low. Three more were stopped unfinished.", "properties": {"electron barrier": {"bar": "missed, with an error in a change of substrate of 0.63 eV, against a bar of 0.40 and 1.31 for predicting no change", "least_change_taken_as_resolved": "0.65 eV"}, "hole barrier": {"bar": "missed, with an error in a change of substrate of 0.80 eV, against a bar of 0.40 and 1.71 for predicting no change", "least_change_taken_as_resolved": "0.8 eV"}}, "failed": {"a barrier's change between two metals on one substrate": "an error of 0.44 eV, against a bar of 0.40 and 0.38 for predicting no change", "work of separation": "an error in a change of 1.04 J/m², against a bar of 0.45 and 0.54 for predicting no change"}}, "known_limit": "Against measurements of liquid metals on crystals with a gap, this method's works of separation did worse than predicting no change. They are those of ideal, clean faces, and can be many times the measured ones, above all on diamond, SiC and nitrides.", "warnings": ["Si₃Ge is a small ordered cell, which stands for a crystal whose mixed atoms are usually disordered. Its gap and band edges may differ from a random one's by a few tenths of an eV.", "Nothing tests how far the two crystals would react in time, or whether this interface could be grown. Other faces, endings or oxygen contents can give very different values."], "caution": "Some of these results are doubtful; see the notes after them.", "substrate": {"formula": "Si3Ge", "space_group": "P-4m2", "lattice_lengths_A": [3.868, 3.868, 5.496], "face": "(112)", "cells_in_the_ending": 1, "outer_planes_before_relaxing": "Si₃Ge, Si₃Ge at 2.0 Å", "on_the_relaxed_bare_face": "each element's outermost atom lies at a depth of 0.0 Å for Ge and 0.2 Å for Si", "hse06_gap_eV": 0.82, "r2scan_rvv10_gap_without_spin_orbit_coupling_eV": 0.47, "spin_orbit_coupling_included": true, "bare_ionisation_energy_eV": 5.29, "bare_electron_affinity_eV": 4.47}, "film": {"formula": "Ta2C", "space_group": "P-3m1", "lattice_lengths_A": [3.103, 3.103, 4.935], "face": "(01-11)", "cells_in_the_ending": 1, "outer_planes_before_relaxing": "TaC, Ta at 0.4 Å, TaC at 2.5 Å, Ta at 2.7 Å", "on_the_relaxed_bare_face": "each element's outermost atom lies at a depth of 0.0 Å for C and 0.0 Å for Ta", "note": "The lattice lengths are the unstrained crystal's, and the bare levels the strained film's.", "bare_work_function_eV": 4.52}, "fit": "5 cells of Ta₂C(01-11) on 2 of Si₃Ge(112), with [5-1-4-3] along [20-1], in 84.8 Å² and 179 atoms; the film is strained by +0.0% and −2.6% in the plane and +1.3% along its normal", "values": {"electron_barrier_eV": 0.37, "hole_barrier_eV": 0.46, "work_of_separation_J_per_m2": 2.76, "shortest_distance_across_A": 2.47, "interface_dipole_eV": -0.32}, "standard_errors": {}, "definitions": {"electron_barrier_eV": "The substrate's conduction edge less the Fermi level.", "hole_barrier_eV": "The Fermi level less the substrate's valence edge.", "work_of_separation_J_per_m2": "The energy to part the interface into two relaxed slabs, with the film still strained.", "shortest_distance_across_A": "The shortest distance between an atom of the substrate and one of the film.", "interface_dipole_eV": "How far joining raises the film's levels against the substrate's, from where a common vacuum level puts them."}, "search": ["the learned potential PET-MAD, with D3's dispersion, relaxed 32 placings, and has a work of separation of 3.00 J/m² for this one", "Si₃Ge ends, before relaxing and in one cell of its face, in Si₃Ge, Si₃Ge at 2.0 Å", "Ta₂C ends, before relaxing and in one cell of its face, in TaC, Ta at 0.4 Å, TaC at 2.5 Å, Ta at 2.7 Å", "Si₃Ge's indices are on its ordered cell's axes, and its (112) is the (110) face of its parent diamond structure", "the far face of Si₃Ge, away from the interface, is capped with hydrogen, which the count of atoms includes"], "other_endings": [], "bonding": "shortest distance across 2.47 Å (Ta–Si, the film's atom first); contacts within 1.17 times their covalent radii and 0.7 Å of both atoms' shortest: Ta–Si 17.7 per nm² at 2.47–3.24 Å, Ta–Ge 4.7 per nm² at 2.58–3.13 Å", "structure": {"cell_A": [[5.47, 7.754, 0.0], [-5.47, 7.754, 0.0], [0.0, 0.0, 48.0]], "symbols": "Si Ge Si Si Si Ge Si Si Si Ge Si Si Si Ge Si Si Si Ge Si Si Si Ge Si Si Si Ge Si Si Si Ge Si Si Si Ge Si Si Si Ge Si Si Si Ge Si Si Si Ge Si Si H H H H Si Ge Si Si Si Ge Si Si Si Ge Si Si Si Ge Si Si Si Ge Si Si Si Ge Si Si Si Ge Si Si Si Ge Si Si Si Ge Si Si Si Ge Si Si Si Ge Si Si Si Ge Si Si H H H H Ta C Ta Ta C Ta Ta C Ta Ta C Ta Ta C Ta Ta C Ta Ta C Ta Ta C Ta Ta C Ta Ta C Ta Ta C Ta Ta C Ta Ta C Ta Ta C Ta Ta C Ta Ta C Ta Ta C Ta Ta C Ta Ta C Ta Ta C Ta Ta C Ta Ta C Ta Ta C Ta Ta C Ta Ta C Ta", "substrate_atoms": 104, "positions_from_the_learned_potential_A": [[1.41, 3.8, 8.0], [2.72, 5.78, 8.01], [-2.75, 9.62, 8.03], [1.35, 7.72, 8.03], [-1.36, 9.61, 9.92], [0.01, 3.82, 9.93], [-0.0, 7.69, 9.95], [-1.37, 13.53, 9.95], [1.37, 7.66, 11.85], [-2.74, 9.63, 11.87], [2.74, 5.75, 11.87], [1.37, 3.84, 11.89], [-1.37, 13.48, 13.79], [0.0, 7.68, 13.81], [0.0, 3.8, 13.81], [-1.37, 9.64, 13.83], [1.37, 3.79, 15.73], [2.74, 5.75, 15.74], [-2.74, 9.63, 15.74], [1.37, 7.71, 15.76], [-1.37, 9.62, 17.66], [-0.0, 3.82, 17.68], [0.0, 7.7, 17.68], [-1.37, 13.54, 17.7], [1.37, 7.69, 19.6], [-2.74, 9.65, 19.62], [2.74, 5.77, 19.62], [1.37, 3.85, 19.64], [-1.37, 13.51, 21.54], [0.0, 7.72, 21.56], [0.0, 3.84, 21.56], [-1.37, 9.68, 21.58], [1.37, 3.83, 23.48], [2.74, 5.79, 23.5], [-2.74, 9.67, 23.5], [1.37, 7.75, 23.52], [-1.4, 9.62, 25.46], [0.03, 3.84, 25.47], [0.01, 7.72, 25.43], [4.07, 5.82, 25.51], [1.34, 7.63, 27.36], [-2.72, 9.68, 27.5], [2.76, 5.77, 27.5], [1.36, 3.88, 27.47], [-1.31, 13.46, 29.45], [5.31, 7.88, 29.14], [-0.22, 3.85, 29.24], [-1.27, 9.74, 29.47], [0.53, 3.8, 6.79], [3.62, 5.8, 6.77], [-1.89, 9.59, 6.8], [0.48, 7.72, 6.82], [1.41, 11.55, 8.0], [-2.75, 5.78, 8.01], [2.72, 9.62, 8.03], [-4.12, 7.72, 8.03], [4.11, 9.61, 9.92], [0.01, 11.57, 9.93], [-0.0, 15.44, 9.95], [-1.37, 5.77, 9.95], [-4.1, 7.66, 11.85], [2.73, 9.63, 11.87], [-2.73, 5.75, 11.87], [1.37, 11.59, 11.89], [-1.37, 5.72, 13.79], [0.0, 15.44, 13.81], [-0.0, 11.56, 13.81], [4.1, 9.64, 13.83], [1.37, 11.55, 15.73], [-2.74, 5.75, 15.74], [2.74, 9.63, 15.74], [-4.1, 7.71, 15.76], [4.1, 9.62, 17.66], [0.0, 11.58, 17.68], [0.0, 15.45, 17.68], [-1.37, 5.78, 17.7], [-4.1, 7.69, 19.6], [2.74, 9.65, 19.62], [-2.74, 5.77, 19.62], [1.37, 11.61, 19.64], [-1.37, 5.76, 21.54], [0.0, 15.47, 21.56], [0.0, 11.6, 21.56], [4.1, 9.68, 21.58], [1.37, 11.58, 23.48], [-2.74, 5.79, 23.5], [2.74, 9.67, 23.5], [-4.1, 7.75, 23.52], [4.11, 9.63, 25.42], [-0.08, 11.6, 25.33], [0.0, 15.47, 25.42], [-1.35, 5.81, 25.46], [-4.11, 7.75, 27.33], [2.64, 9.63, 27.32], [-2.8, 5.8, 27.32], [1.41, 11.63, 27.12], [-1.73, 5.67, 29.39], [-0.2, 7.51, 29.17], [0.02, 11.61, 28.86], [3.81, 9.73, 29.39], [0.53, 11.55, 6.79], [-1.85, 5.8, 6.77], [3.58, 9.59, 6.8], [-4.99, 7.72, 6.82], [2.67, 6.95, 41.21], [-4.24, 6.95, 41.23], [-0.24, 13.15, 40.9], [-4.04, 6.95, 38.94], [-0.07, 13.15, 38.78], [3.89, 6.95, 38.57], [0.21, 13.15, 36.61], [4.17, 6.95, 36.38], [2.65, 5.41, 36.16], [4.42, 6.96, 34.21], [2.91, 5.4, 34.0], [1.42, 13.15, 33.83], [3.08, 5.42, 31.86], [1.65, 3.85, 31.59], [0.2, 14.68, 31.51], [2.67, 10.05, 41.21], [1.23, 2.3, 41.23], [-0.24, 0.75, 40.9], [1.43, 2.3, 38.94], [-0.07, 0.75, 38.78], [-1.58, 2.3, 38.57], [0.21, 0.74, 36.61], [-1.3, 2.3, 36.38], [2.65, 8.51, 36.16], [-1.04, 2.3, 34.18], [2.92, 8.52, 33.97], [-4.06, 8.5, 33.82], [3.11, 8.53, 31.81], [1.67, 6.98, 31.6], [0.21, 2.28, 31.36], [-2.8, 5.4, 41.21], [1.23, 5.4, 41.23], [-0.24, 3.85, 40.9], [1.43, 5.4, 38.94], [-0.07, 3.85, 38.78], [-1.58, 5.4, 38.57], [0.21, 3.84, 36.61], [-1.3, 5.4, 36.38], [2.65, 11.62, 36.16], [-1.04, 5.41, 34.18], [-2.54, 3.86, 33.95], [1.4, 3.86, 33.81], [-2.37, 3.86, 31.79], [1.62, 10.08, 31.6], [0.22, 5.43, 31.34], [-2.8, 8.5, 41.21], [1.23, 8.5, 41.23], [-0.24, 6.95, 40.9], [1.43, 8.5, 38.94], [-0.07, 6.95, 38.78], [-1.58, 8.5, 38.57], [0.21, 6.94, 36.61], [-1.3, 8.5, 36.38], [-2.82, 6.96, 36.16], [-1.05, 8.51, 34.21], [-2.55, 6.95, 33.97], [1.41, 6.96, 33.82], [-2.36, 6.93, 31.8], [1.61, 13.14, 31.61], [0.2, 8.54, 31.52], [2.67, 3.85, 41.21], [1.23, 11.6, 41.23], [-0.24, 10.05, 40.9], [1.43, 11.6, 38.94], [-0.07, 10.05, 38.78], [-1.58, 11.6, 38.57], [0.21, 10.04, 36.61], [-1.3, 11.61, 36.38], [-2.82, 10.06, 36.16], [-1.04, 11.61, 34.2], [-2.56, 10.06, 34.0], [1.42, 10.07, 33.83], [-2.39, 10.04, 31.86], [-3.81, 8.48, 31.6], [0.15, 11.61, 31.36]], "relaxed_positions_A": [[1.41, 3.8, 8.0], [2.72, 5.78, 8.01], [-2.75, 9.62, 8.03], [1.35, 7.72, 8.03], [-1.36, 9.61, 9.92], [0.01, 3.82, 9.93], [-0.0, 7.69, 9.95], [-1.37, 13.53, 9.95], [1.37, 7.66, 11.85], [-2.74, 9.63, 11.87], [2.74, 5.75, 11.87], [1.37, 3.84, 11.89], [-1.37, 13.48, 13.79], [0.0, 7.68, 13.81], [0.0, 3.8, 13.81], [-1.37, 9.64, 13.83], [1.37, 3.79, 15.73], [2.74, 5.75, 15.74], [-2.74, 9.63, 15.74], [1.37, 7.71, 15.76], [-1.37, 9.62, 17.66], [0.0, 3.82, 17.68], [0.0, 7.7, 17.68], [-1.37, 13.54, 17.7], [1.37, 7.69, 19.6], [-2.74, 9.65, 19.62], [2.74, 5.77, 19.62], [1.37, 3.85, 19.64], [-1.37, 13.51, 21.54], [0.0, 7.72, 21.56], [0.0, 3.84, 21.56], [-1.37, 9.68, 21.58], [1.37, 3.83, 23.48], [2.74, 5.79, 23.5], [-2.74, 9.67, 23.5], [1.37, 7.75, 23.52], [-1.4, 9.62, 25.47], [0.04, 3.84, 25.46], [0.01, 7.72, 25.43], [4.08, 5.82, 25.51], [1.36, 7.63, 27.35], [-2.7, 9.69, 27.53], [2.78, 5.76, 27.53], [1.37, 3.88, 27.46], [-1.3, 13.44, 29.5], [5.35, 7.86, 29.13], [-0.21, 3.86, 29.21], [-1.25, 9.78, 29.52], [0.53, 3.8, 6.79], [3.62, 5.8, 6.77], [-1.89, 9.59, 6.8], [0.48, 7.72, 6.82], [1.41, 11.55, 8.0], [-2.75, 5.78, 8.01], [2.72, 9.62, 8.03], [-4.12, 7.72, 8.03], [4.11, 9.61, 9.92], [0.01, 11.57, 9.93], [-0.0, 15.44, 9.95], [-1.37, 5.77, 9.95], [-4.1, 7.66, 11.85], [2.73, 9.63, 11.87], [-2.73, 5.75, 11.87], [1.37, 11.59, 11.89], [-1.37, 5.72, 13.79], [0.0, 15.44, 13.81], [0.0, 11.56, 13.81], [4.1, 9.64, 13.83], [1.37, 11.55, 15.73], [-2.74, 5.75, 15.74], [2.74, 9.63, 15.74], [-4.1, 7.71, 15.76], [4.1, 9.62, 17.66], [0.0, 11.58, 17.68], [0.0, 15.45, 17.68], [-1.37, 5.78, 17.7], [-4.1, 7.69, 19.6], [2.74, 9.65, 19.62], [-2.74, 5.77, 19.62], [1.37, 11.61, 19.64], [-1.37, 5.76, 21.54], [0.0, 15.47, 21.56], [0.0, 11.6, 21.56], [4.1, 9.68, 21.58], [1.37, 11.58, 23.48], [-2.74, 5.79, 23.5], [2.74, 9.67, 23.5], [-4.1, 7.75, 23.52], [4.12, 9.64, 25.43], [-0.1, 11.6, 25.31], [0.01, 15.48, 25.42], [-1.34, 5.81, 25.46], [-4.08, 7.75, 27.32], [2.65, 9.63, 27.32], [-2.8, 5.8, 27.31], [1.42, 11.62, 27.08], [-1.67, 5.7, 29.36], [-0.16, 7.54, 29.16], [0.12, 11.62, 28.9], [3.87, 9.72, 29.36], [0.53, 11.55, 6.79], [-1.85, 5.8, 6.77], [3.58, 9.59, 6.8], [-4.99, 7.72, 6.82], [2.58, 6.96, 41.23], [-4.32, 6.96, 41.25], [-0.32, 13.16, 40.92], [-4.12, 6.96, 38.96], [-0.16, 13.16, 38.8], [3.81, 6.96, 38.59], [0.12, 13.15, 36.63], [4.08, 6.96, 36.4], [2.57, 5.42, 36.18], [4.35, 6.96, 34.25], [2.83, 5.41, 34.03], [1.33, 13.16, 33.85], [3.02, 5.43, 31.9], [1.6, 3.86, 31.61], [0.12, 14.69, 31.53], [2.58, 10.06, 41.23], [1.15, 2.31, 41.25], [-0.32, 0.75, 40.92], [1.35, 2.3, 38.96], [-0.16, 0.76, 38.8], [-1.66, 2.31, 38.59], [0.12, 0.75, 36.63], [-1.39, 2.31, 36.4], [2.57, 8.52, 36.18], [-1.12, 2.32, 34.22], [2.84, 8.52, 34.02], [-4.15, 8.52, 33.85], [3.04, 8.54, 31.9], [1.62, 6.98, 31.64], [0.14, 2.29, 31.35], [-2.89, 5.41, 41.23], [1.15, 5.41, 41.25], [-0.32, 3.86, 40.92], [1.35, 5.41, 38.96], [-0.16, 3.86, 38.8], [-1.66, 5.41, 38.59], [0.12, 3.85, 36.63], [-1.39, 5.41, 36.4], [2.57, 11.62, 36.18], [-1.12, 5.41, 34.22], [-2.62, 3.86, 33.98], [1.31, 3.86, 33.82], [-2.45, 3.87, 31.84], [1.57, 10.08, 31.64], [0.14, 5.44, 31.34], [-2.89, 8.51, 41.23], [1.15, 8.51, 41.25], [-0.32, 6.96, 40.92], [1.35, 8.51, 38.96], [-0.16, 6.96, 38.8], [-1.66, 8.51, 38.59], [0.12, 6.95, 36.63], [-1.39, 8.51, 36.4], [-2.9, 6.97, 36.18], [-1.12, 8.52, 34.25], [-2.63, 6.96, 34.02], [1.32, 6.96, 33.85], [-2.43, 6.95, 31.89], [1.56, 13.16, 31.65], [0.14, 8.54, 31.53], [2.58, 3.86, 41.23], [1.15, 11.61, 41.25], [-0.32, 10.06, 40.92], [1.35, 11.61, 38.96], [-0.16, 10.06, 38.8], [-1.66, 11.61, 38.59], [0.12, 10.05, 36.63], [-1.39, 11.61, 36.4], [-2.9, 10.07, 36.18], [-1.11, 11.62, 34.24], [-2.64, 10.07, 34.03], [1.33, 10.07, 33.85], [-2.45, 10.05, 31.9], [-3.86, 8.5, 31.64], [0.08, 11.61, 31.37]], "largest_force_eV_per_A": 0.059}, "notes_on_the_results": {"warnings": ["Alone, the slab of Si₃Ge has states deep in its gap, as a face that isn't fully reconstructed does. Its bare levels, the dipole and the work may therefore be far from a real surface's, and so may the line-up where the crystals hardly bond."]}, "run_times": ["structure search with the learned potential PET-MAD and D3 (179 atoms): 257 s on 16 vCPUs (Intel Xeon).", "r²SCAN+rVV10 potentials and edges of a bulk crystal in our DFT code (4 atoms): 4 s on 16 vCPUs (AMD EPYC).", "HSE06 band edges of a bulk crystal in our DFT code (4 atoms): 7 s on 16 vCPUs (AMD EPYC).", "r²SCAN+rVV10 relaxation of a slab in our DFT code, 3 runs (75 to 179 atoms): 76 to 328 s each on 16 vCPUs (AMD EPYC, Intel Xeon).", "r²SCAN+rVV10 single point of a slab in our DFT code (179 atoms): 258 s on 60 vCPUs (Intel Xeon).", "r²SCAN+rVV10 single point of a slab in our DFT code, 2 runs (75 to 104 atoms): 72 to 81 s each on 16 vCPUs (AMD EPYC)."]}